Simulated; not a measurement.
{"reaction": "Ir(EtCp)(cod) + H → Ir(cyclo[CH2CH2CHCHCH2CHCHCH])(EtCp) + H2", "what": "Abstraction in the gas: H takes H from C.", "abbreviations": {"EtCp": "ethylcyclopentadienyl, C7H9", "cod": "1,5-cyclooctadiene, C8H12"}, "about": "One reaction of two uncharged molecules in the gas. The first is a precursor for atomic layer or chemical vapour deposition, a fragment of one or the product of its earlier exchanges, and the other a co-reactant, etchant, by-product or radical that it may meet. Such reactions run where doses overlap, and are only analogues of those on a surface. The reaction was listed by rule, so the same pair may react faster in another way, and its molecules may never have been made. Each is taken as a monomer, though some, such as BH3 and many of Al's, dimerise. Formulas show which atoms are joined, and no multiple bonds.", "method": {"program": "PySCF 2.15.1, in Gaussian basis sets with density fitting. Elements beyond Kr have scalar-relativistic core potentials, and lighter ones no relativity.", "search": "The learned potential OrbMol-v2 searched each molecule's shapes, conformers and spins. It sought the path from random guesses with the bonds half made, and by drawing the free molecules together, and followed each saddle down on both sides. Isomers of one complex are taken to interconvert freely.", "structures": "The lowest few forms of each molecule and the lowest path's saddles were relaxed in ωB97X-D3(BJ), in def2-TZVP with def2-SVP on C and H. So were that path's intermediates, and the reactants' complex and the deepest one where the potential binds them by over 34 kJ/mol, in one whole spin. That functional also gave the harmonic vibrations (by finite differences), the dipoles, the Mayer bond orders and the Hirshfeld charges, whose free atoms are spherical, spin-restricted Hartree–Fock ones.", "energies": "Single points on those structures in def2-TZVPD, with no counterpoise correction. ωB97M-V is the main method, and each molecule has the spin that is lowest in it. Open shells are unrestricted, and so is a singlet saddle, pair's complex or molecule with a partly filled d shell, where ωB97X-D3(BJ) finds that lower. Those states were tested for stability only in that functional, from which the others start. The d⁰ molecules of Cr, Ru and Os were tested too, unless a doubt says otherwise, but are taken as open shells only where all four functionals prefer that by 8 kJ/mol or more, since exact exchange favours it. Other singlet molecules are restricted and untested. r²SCAN has no exact exchange, and usually puts barriers too low. Spin–orbit coupling is left out, but for the levels of free O, OH and halogen atoms, which are from separate first-order PBE0 runs in our DFT code.", "thermal_terms": "Ideal gases at 1 bar, of rigid rotors with unscaled harmonic vibrations, each in one conformer. The entropy of modes under about 100 cm⁻¹ is damped by Grimme's formula. All the methods share these terms.", "rates": "Transition-state theory from the free reactants over each saddle, with Eckart's tunnelling. That is in series with their meeting, as hard spheres 5 Å across, and with the products' parting, by detailed balance with such a meeting (or for a single product, with its falling apart at kT/h). They're forward rates, in the limit of high pressure, with any complex in a steady state. An error of 10 kJ/mol changes one eightfold at 300 °C. The shared entropies' error can be tenfold too, and isn't in the spread."}, "known_errors": ["Against measurements on small molecules, ωB97M-V missed three of our five marks. Its reaction enthalpies are off by 7 kJ/mol on average (8%) in 27 cases with no transition metal, which passed, and by 20 (24%) in 14 with one, which missed. Its 16 rates of abstraction are off threefold on average, which passed. Its 12 other rates are off twentyfold, and their changes between like cases by 106%, which missed. The worst are its only two of transition metals: Ti(NMe2)4 with NH3 is ten million times too slow, for no known reason, and Fe(CO)4 with H2, which changes spin, 20,000 times too fast. Its 20 activation energies are off by 7 kJ/mol (42%), which missed. In that order CCSD(T), which lacks that Ti case, is off by 6%, 16%, elevenfold, eightfold and 21%. Four more cases have no calculated rate. Nearly all the rates are of silanes and germanes, and none is of Mo, W, Ru, Rh or Ir, nor of an exchange between centres, a silylation, an addition to an oxo or a transfer of O.", "In 47 random cases with a rate, most of them small, a separate search from other random starts gave one over ten times higher in 1 (2%), by 300,000 times, and over ten times lower in 2.", "DFT refines only the potential's lowest saddle for a stage, unless that fails. "], "molecules": {"Ir(EtCp)(cod)": {"spin": "singlet", "reacting_bonds": ["C–H 1.10 Å, order 0.94"], "charges_e": ["Ir +0.19", "C -0.08"], "dipole_D": 1.19, "symmetry_number": 1}, "H": {"spin": "doublet", "dipole_D": 0.0, "symmetry_number": 1}, "Ir(cyclo[CH2CH2CHCHCH2CHCHCH])(EtCp)": {"spin": "doublet", "charges_e": ["Ir +0.19"], "dipole_D": 1.41, "symmetry_number": 1}, "H2": {"spin": "singlet", "reacting_bonds": ["H–H 0.76 Å, order 1.00"], "dipole_D": 0.0, "symmetry_number": 2}}, "reaction_enthalpy_at_298_K_kJ_mol": {"ωB97M-V": -47.1, "PW6B95-D3(BJ)": -56.2, "PBE0-D3(BJ)": -47.5, "r²SCAN-D4": -68.9, "range": "21.8 kJ/mol, 40% of their mean size", "signs": "agree"}, "of_which_zero_point_kJ_mol": -11.7, "reaction_entropy_at_298_K_J_mol_K": 26.1, "ωB97M-V_reaction_free_energy_at_1_bar_kJ_mol": {"100 °C": -56.9, "200 °C": -60.0, "300 °C": -63.2, "400 °C": -66.5}, "paths": [{"whole_spin": "doublet", "tries": 224, "path": "The lowest found. A lower one may exist.", "stages": [{"saddle_between": "the reactants' complex and the products' complex, by descents on the potential, whose saddle is like this one", "imaginary_mode_cm-1": "1317i", "enthalpy_over_the_free_reactants_at_298_K_kJ_mol": {"ωB97M-V": 15.3, "PW6B95-D3(BJ)": 3.8, "PBE0-D3(BJ)": 0.4, "r²SCAN-D4": -17.4, "range": "32.7 kJ/mol, 354% of their mean size", "signs": "differ"}, "of_which_zero_point_kJ_mol": -6.6, "entropy_at_298_K_J_mol_K": -95.8, "parting": ["C–H 1.30 Å, order 0.53"], "forming": ["H–H 1.00 Å, order 0.43"], "charge_on_the_first_reactants_atoms_e": 0.05, "spin_on_them": 0.54, "structure_Å": "Ir 0.00 0.00 0.00; C -3.18 2.07 0.88; H -2.77 1.29 1.55; H -3.96 1.60 0.26; H -3.67 2.84 1.50; C -2.08 2.68 0.03; H -2.51 3.45 -0.65; H -1.36 3.22 0.67; C -1.32 1.69 -0.81; C -1.79 0.46 -1.33; H -2.78 0.03 -1.17; C -0.72 -0.16 -2.07; H -0.79 -1.11 -2.60; C 0.40 0.73 -2.07; H 1.35 0.58 -2.59; C 0.05 1.85 -1.25; H 0.68 2.70 -1.02; C 1.45 0.43 1.46; H 1.98 1.36 1.23; C 0.12 0.60 2.01; H -0.21 1.63 2.16; C -0.51 -0.40 2.94; H 0.13 -0.36 4.07; H -1.52 -0.08 3.24; C -0.47 -1.83 2.43; H 0.38 -2.38 2.87; H -1.37 -2.37 2.77; C -0.39 -1.86 0.90; H -1.24 -2.36 0.42; C 0.85 -1.91 0.19; H 0.84 -2.45 -0.77; C 2.22 -1.90 0.85; H 2.43 -2.87 1.33; H 2.97 -1.77 0.06; C 2.35 -0.75 1.86; H 2.10 -1.07 2.88; H 3.39 -0.40 1.91; H 0.65 -0.41 4.92"}], "lowest_complexes_found": [{"what": "the reactants' complex", "enthalpy_over_the_free_reactants_at_298_K_kJ_mol": {"ωB97M-V": 0.9, "PW6B95-D3(BJ)": -0.7, "PBE0-D3(BJ)": -0.8, "r²SCAN-D4": -1.1, "range": "2.0 kJ/mol, of values near zero", "signs": "too near zero to tell"}, "entropy_at_298_K_J_mol_K": -62.2, "parting": ["C–H 1.11 Å, order 0.93"], "forming": ["H–H 5.32 Å, order 0.00"], "charge_on_the_first_reactants_atoms_e": -0.01, "spin_on_them": 0.02}]}], "rates": {"°C": [100, 200, 300, 400], "log10_rate_constant_cm3_per_molecule_and_s": {"ωB97M-V": [-13.1, -12.6, -12.3, -12.0], "PW6B95-D3(BJ)": [-11.6, -11.4, -11.3, -11.1], "PBE0-D3(BJ)": [-11.3, -11.1, -11.0, -10.9], "r²SCAN-D4": [-9.1, -9.4, -9.5, -9.6], "range": [4.0, 3.2, 2.8, 2.4]}, "ωB97M-V_log10_chance_per_collision": [-4.4, -4.0, -3.7, -3.5], "ωB97M-V_limited_at_300_°C_by": "a saddle", "ωB97M-V_tunnelling_factor_at_the_highest_saddle": [2.9, 2.0, 1.6, 1.4]}, "run_times": ["search over shapes, conformers and spins, with the learned potential OrbMol-v2, 2 runs (36 to 37 atoms): 261 to 278 s each on 16 vCPUs (AMD EPYC).", "ωB97X-D3(BJ) relaxations and vibrations, and single points in four functionals, in PySCF, 2 runs (36 to 37 atoms): 9,769 to 11,325 s each on 16 vCPUs (AMD EPYC).", "ωB97X-D3(BJ) relaxations and vibrations, and single points in four functionals, in PySCF, 2 runs (1 to 2 atoms): 3 to 8 s each on 4 vCPUs (AMD EPYC).", "search over shapes, conformers and spins, with the learned potential OrbMol-v2 (2 atoms): 12 s on 4 vCPUs (Intel Xeon).", "search for a reaction's path, with the learned potential OrbMol-v2, 2 runs (38 atoms): 875 to 1,580 s each on 16 vCPUs (AMD EPYC, Intel Xeon).", "ωB97X-D3(BJ) saddle search and vibrations, and single points in four functionals, in PySCF (38 atoms): 10,802 s on 16 vCPUs (AMD EPYC).", "ωB97X-D3(BJ) relaxation of a complex, its vibrations, and single points in four functionals, in PySCF (38 atoms): 12,298 s on 16 vCPUs (Intel Xeon)."]}